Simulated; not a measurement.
{"formula": "Rb6ZnTe4", "space_group": "P6_3mc", "property": "Bader charges", "method": {"name": "r²SCAN+rVV10, with Bader's analysis of the density", "program": "our DFT code", "known_error": "In our tests on over 100 crystals, our DFT code's and VASP's mean charges of an element differed by 0.01 e in the median, and by about 0.3 e at most, in perchlorates, where our DFT code's match a calculation with all the electrons."}, "notes": ["A Bader charge is not an oxidation state: in a salt it's usually smaller, and in an alloy it also counts how the atoms share the space.", "Our own script averages the atoms' charges, and gives any maximum of the density on a bond between two like atoms of a non-metal or metalloid to those atoms.", "The values leave out spin–orbit coupling.", "The remaining notes are on the crystal's structure and ground state.", "The gap in r²SCAN+rVV10 is typically 20 to 30% too narrow, by our tests.", "With spin–orbit coupling a gap in r²SCAN+rVV10 is usually too narrow, so it needn't be nearer the real one than the gap without."], "values": {"mean_charges_e": {"Rb": 0.76, "Zn": 0.57, "Te": -1.29}, "mean_basin_volumes_Å3": {"Rb": 31.2, "Zn": 17.3, "Te": 59.3}}, "structure": {"cell": {"a": 11.233, "c": 8.55}, "sites": [["Rb", "6c", 0.1478, 0.8522, 0], ["Rb", "6c", 0.4774, 0.5226, 0.3089], ["Zn", "2b", "1/3", "2/3", 0.694], ["Te", "2b", "1/3", "2/3", 0.0131], ["Te", "6c", 0.1995, 0.8005, 0.5948]], "relaxed_in": "r²SCAN+rVV10", "starting_structure": "a guess, made by putting other elements into another crystal's structure, and relaxing or resizing it with learned potentials"}, "ground_state": {"method": "r²SCAN+rVV10", "program": "our DFT code", "energy_above_hull_meV_per_atom": 0, "magnetic_order": "none"}, "notes_on_the_results": {"notes": ["The basins leave out 5% of the cell, where the density is under 0.001 electrons per bohr³."]}, "run_times": {"this_property": ["Our DFT code, r²SCAN+rVV10 single point with Bader charges (22 atoms, 80 k-points): 48 s on 16 vCPUs (Intel Xeon)."]}}